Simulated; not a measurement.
{"material": "Pm-3m TmIn₃(100) on I4₁/a NbO₂(101)", "family": "metals on semiconductors and insulators", "design": {"substrate": "NbO2", "film": "TmIn3", "fit": 1}, "method": "One abrupt interface between two stoichiometric slabs in vacuum, at 0 K, with the film strained to the substrate. Indices are on the axes of each space group's standard setting. Each crystal was relaxed beforehand in r²SCAN+rVV10 in VASP. The learned potential PET-MAD ranked its faces and endings, and with D3 chose the arrangement, and but for magnetic metals and some other magnets set the film's thinning and inner displacements and each slab's far face, which DFT holds as they are. r²SCAN+rVV10 in our DFT code (PAW, 480 eV, dipole correction) relaxed up to 6 Å on each side of the interface, and the same atoms of each slab alone, for up to three pairs of endings. The values are those of the pair with the highest work of separation less the cost of its two cuts, which is the potential's less what the bare slabs gain in DFT. Band edges are those of the unstrained bulk crystals in HSE06, plus any spin–orbit shift from r²SCAN in VASP, lined up by the atoms' potentials in each slab's middle, and followed to the interface along any field there.", "check_against_measurements": {"summary": "The barriers were compared with published measurements on 249 pairs, whatever face was measured and with a pair's two barriers related by its measured gap, and were 0.45 eV off for electrons and 0.53 for holes (root mean square), with the largest misses on wide gaps. Their differences between two substrates under one metal beat predicting none, though for electrons only narrowly without the gaps of over 5 eV, but those between two metals on one substrate didn't: they were 0.44 eV off against 0.38, though 70% of those measured at 0.2 eV or more had the right sign. The works were compared with those of 62 pairs, mostly from liquid drops on ceramics or glass and then raised by 28% (the median by which the solid metals' calculated surface energies exceed their liquids' measured surface tensions), and were 0.76 J/m² too high on average, most of all on nitrides, SiC and diamond, and their differences were worse than predicting none (1.04 against 0.54 J/m²). The dipole is unchecked. Where two metals' barriers were calculated to differ by 0.65 eV or more, the measured difference was typically a third of that, so a ranking of metals is the calculation's, and may not hold in real contacts. The 25 electron barriers that were calculated at 0.6 eV or less, with 1.5 eV or more for holes, were 0.5 eV too low on average. About a fifth of the library was added after this comparison: most of its magnets, ordered alloys and semimetals, every crystal of over 24 atoms, and those with Pr, Nd or a noble gas. Eleven electron barriers with those metals, seven of them Cr's, were then 0.77 eV off, or 0.43 without Cr on BN, which was 2.2 eV too low. Three more were stopped unfinished.", "properties": {"electron barrier": {"bar": "missed, with an error in a change of substrate of 0.63 eV, against a bar of 0.40 and 1.31 for predicting no change", "least_change_taken_as_resolved": "0.65 eV"}, "hole barrier": {"bar": "missed, with an error in a change of substrate of 0.80 eV, against a bar of 0.40 and 1.71 for predicting no change", "least_change_taken_as_resolved": "0.8 eV"}}, "failed": {"a barrier's change between two metals on one substrate": "an error of 0.44 eV, against a bar of 0.40 and 0.38 for predicting no change", "work of separation": "an error in a change of 1.04 J/m², against a bar of 0.45 and 0.54 for predicting no change"}}, "known_limit": "Against measurements of liquid metals on crystals with a gap, this method's works of separation did worse than predicting no change. They are those of ideal, clean faces, and can be many times the measured ones, above all on diamond, SiC and nitrides. Where our DFT code holds a lanthanide's 4f shell in the core, it uses pslibrary's PAW files with an added f projector. That projector was set by agreement with VASP, so a repeat in VASP isn't wholly independent. Our DFT code often warns that a k-mesh, which is shifted off Γ, lacks the crystal's symmetry. For 107 bulk crystals with that warning, the HSE06 gaps were within 0.1 eV of VASP's. Its effect on the slabs is untested.", "warnings": ["The 4f electrons of Tm are held in the core, as for a trivalent atom, by pslibrary's PAW files with an added f projector that was set by agreement with VASP.", "Only those faces of NbO₂ that have small cells were tried, so it may have one of lower energy.", "Nothing tests how far the two crystals would react in time, or whether this interface could be grown. Other faces, endings or oxygen contents can give very different values."], "caution": "Some of these results are doubtful; see the notes after them.", "substrate": {"formula": "NbO2", "space_group": "I4_1/a", "lattice_lengths_A": [13.685, 13.685, 5.986], "face": "(101)", "cells_in_the_ending": 1, "outer_planes_before_relaxing": "O₂, Nb₂O₄ at 0.8 Å, Nb₂ at 1.0 Å, O₄ at 1.5 Å (the cut goes through a plane of O₃, and leaves it partly filled, with O₂)", "on_the_relaxed_bare_face": "each element's outermost atom lies at a depth of 0.0 Å for O and 1.2 Å for Nb", "hse06_gap_eV": 1.52, "r2scan_rvv10_gap_without_spin_orbit_coupling_eV": 0.72, "spin_orbit_coupling_included": true, "bare_ionisation_energy_eV": 4.75, "bare_electron_affinity_eV": 3.23}, "film": {"formula": "TmIn3", "space_group": "Pm-3m", "lattice_lengths_A": [4.554, 4.554, 4.554], "face": "(100)", "cells_in_the_ending": 1, "outer_planes_before_relaxing": "TmIn, In₂ at 2.3 Å", "on_the_relaxed_bare_face": "each element's outermost atom lies at a depth of 0.0 Å for In and 0.2 Å for Tm", "note": "The lattice lengths are the unstrained crystal's, and the bare levels the strained film's.", "bare_work_function_eV": 3.67}, "fit": "5 cells of TmIn₃(100) on 1 of NbO₂(101), with [02-1] along [1-1-1], in 102.2 Å² and 300 atoms; the film is strained by +3.7% and −5.0% in the plane and +0.9% along its normal", "values": {"electron_barrier_eV": 0.37, "hole_barrier_eV": 1.15, "work_of_separation_J_per_m2": 1.49, "shortest_distance_across_A": 2.1, "interface_dipole_eV": 0.07}, "standard_errors": {"electron_barrier_eV": 0.2, "hole_barrier_eV": 0.2, "interface_dipole_eV": 0.2}, "definitions": {"electron_barrier_eV": "The substrate's conduction edge less the Fermi level.", "hole_barrier_eV": "The Fermi level less the substrate's valence edge.", "work_of_separation_J_per_m2": "The energy to part the interface into two relaxed slabs, with the film still strained.", "shortest_distance_across_A": "The shortest distance between an atom of the substrate and one of the film.", "interface_dipole_eV": "How far joining raises the film's levels against the substrate's, from where a common vacuum level puts them.", "standard_errors": "Rough allowances for tied endings, a field in a slab, charge in r²SCAN's bands or a semimetal's gap on the k-mesh. They aren't statistical, and leave out the method's own error."}, "search": ["the learned potential PET-MAD, with D3's dispersion, relaxed 32 placings of 2 pairs of endings, and has a work of separation of 1.31 J/m² for this one", "NbO₂ ends, before relaxing and in one cell of its face, in O₂, Nb₂O₄ at 0.8 Å, Nb₂ at 1.0 Å, O₄ at 1.5 Å (the cut goes through a plane of O₃, and leaves it partly filled, with O₂)", "TmIn₃ ends, before relaxing and in one cell of its face, in TmIn, In₂ at 2.3 Å", "the potential has no spin, and was given Y in place of Tm"], "other_endings": ["in the same DFT with TmIn₃ ending in In₂, TmIn at 2.3 Å, which ranks 0.69 J/m² behind: electron barrier 0.39 eV, hole barrier 1.13 eV, dipole +0.71 eV and work of separation 0.81 J/m², with a bare work function of 4.33 eV for TmIn₃ and In–O nearest across (its joined cell's furthest atom, of Nb, moved 0.41 Å; less sure, for charge in r²SCAN's own bands and states deep in a bare slab's gap)"], "bonding": "shortest distance across 2.10 Å (Tm–O, the film's atom first); contacts within 1.17 times their covalent radii and 0.7 Å of both atoms' shortest: Tm–O 8.8 per nm² at 2.10–2.77 Å, In–Nb 5.9 per nm² at 2.91–3.29 Å", "structure": {"cell_A": [[10.129, 0.0, 0.0], [0.884, 10.091, 0.0], [0.0, 0.0, 56.0]], "symbols": "O O Nb O O O O Nb Nb Nb O O O O Nb O O O O Nb Nb Nb O O O O Nb Nb Nb O O O O Nb O O O O Nb Nb Nb O O O O Nb O O O O Nb O O O O Nb Nb Nb O O O O Nb O O O O Nb Nb Nb O O O O Nb Nb Nb O O O O Nb O O O O Nb Nb Nb O O O O Nb O O O O Nb O O O O Nb Nb Nb O O O O Nb O O O O Nb Nb Nb O O O O Nb Nb Nb O O O O Nb O O O O Nb Nb Nb O O O O Nb O O O O Nb O O O O Nb Nb Nb O O O O Nb O O O O Nb Nb Nb O O O O Nb Nb Nb O O O O Nb O O O O Nb Nb Nb O O O O Nb O O O O Nb O O O O Nb Nb Nb O O O O Nb O O O O Nb Nb Nb O O O O Nb Nb Nb O O O O Nb O O O O Nb Nb Nb O O O O Nb O O In In Tm In In In Tm In In In Tm In In In Tm In In In Tm In In In Tm In In In Tm In In In Tm In In In Tm In In In Tm In In In Tm In In In Tm In In In Tm In In In Tm In In In Tm In", "substrate_atoms": 240, "positions_from_the_learned_potential_A": [[6.45, 8.14, 7.56], [0.94, 3.19, 7.57], [2.05, 4.2, 8.65], [6.2, 5.37, 8.27], [8.22, 3.2, 8.27], [0.71, 0.34, 8.25], [3.57, 8.2, 8.26], [7.59, 9.23, 8.54], [9.63, 1.87, 8.51], [5.02, 6.9, 8.52], [0.81, 7.72, 9.06], [5.43, 2.7, 9.05], [8.15, 0.49, 8.74], [3.5, 5.51, 8.8], [6.8, 3.91, 9.34], [8.26, 7.81, 9.65], [5.3, 0.01, 9.49], [2.73, 2.77, 9.69], [0.69, 5.03, 9.68], [2.17, 8.96, 9.3], [4.08, 1.42, 9.98], [9.59, 6.47, 10.04], [10.16, 2.32, 10.34], [5.5, 7.43, 10.35], [2.61, 0.04, 10.44], [8.08, 5.12, 10.47], [8.61, 1.06, 10.86], [4.17, 5.98, 10.89], [6.91, 8.74, 11.03], [7.34, 2.48, 11.0], [5.44, 4.58, 11.03], [2.69, 7.57, 11.06], [0.85, 9.59, 11.05], [1.38, 3.6, 11.24], [4.71, 1.99, 11.72], [10.17, 7.03, 11.82], [2.69, 4.85, 11.9], [8.25, 9.83, 11.93], [3.31, 0.56, 12.29], [8.63, 5.79, 12.32], [1.5, 8.33, 12.35], [5.5, 9.2, 12.47], [7.3, 7.23, 12.4], [9.99, 4.25, 12.49], [1.92, 2.04, 12.48], [6.03, 3.2, 12.65], [4.57, 6.53, 12.89], [9.2, 1.44, 12.89], [7.37, 4.43, 13.25], [2.74, 9.46, 13.28], [0.4, 2.7, 13.61], [4.51, 3.9, 13.75], [6.58, 1.63, 13.76], [10.12, 8.79, 13.79], [1.84, 6.77, 13.8], [5.82, 7.66, 13.89], [7.89, 0.07, 13.95], [3.07, 5.31, 13.97], [9.22, 6.12, 14.36], [3.71, 1.07, 14.37], [7.26, 8.97, 14.52], [1.72, 3.9, 14.61], [5.05, 2.31, 14.96], [6.58, 6.26, 15.12], [4.5, 8.53, 15.13], [0.94, 1.35, 15.17], [9.22, 3.36, 15.18], [10.45, 7.25, 15.29], [3.07, 9.98, 15.32], [7.87, 4.72, 15.35], [8.46, 0.78, 15.74], [3.8, 5.79, 15.86], [1.75, 8.57, 15.87], [6.33, 3.49, 15.99], [7.8, 9.65, 16.39], [2.47, 4.38, 16.41], [5.23, 7.11, 16.44], [5.57, 0.91, 16.56], [3.72, 2.92, 16.56], [1.04, 5.83, 16.6], [9.09, 8.1, 16.61], [9.74, 1.97, 16.77], [2.94, 0.38, 17.12], [8.42, 5.39, 17.21], [0.96, 3.2, 17.36], [6.46, 8.24, 17.38], [2.47, 9.05, 17.76], [6.9, 4.21, 17.78], [9.86, 6.7, 17.84], [3.71, 7.59, 17.93], [5.56, 5.58, 17.94], [8.21, 2.65, 17.97], [0.15, 0.37, 17.98], [4.26, 1.57, 18.12], [2.8, 4.9, 18.45], [8.3, 9.93, 18.48], [5.61, 2.81, 18.74], [0.97, 7.84, 18.77], [8.76, 1.08, 19.09], [2.74, 2.28, 19.24], [4.81, 0.01, 19.25], [8.35, 7.17, 19.28], [10.2, 5.15, 19.29], [4.05, 6.04, 19.38], [7.0, 8.54, 19.43], [1.3, 3.69, 19.46], [7.45, 4.5, 19.84], [2.82, 9.54, 19.85], [5.49, 7.35, 20.0], [10.08, 2.28, 20.1], [3.28, 0.68, 20.45], [4.82, 4.64, 20.6], [2.74, 6.91, 20.62], [10.19, 9.82, 20.65], [7.45, 1.74, 20.66], [8.68, 5.63, 20.78], [1.31, 8.36, 20.81], [6.11, 3.1, 20.83], [7.58, 9.25, 21.22], [2.03, 4.17, 21.34], [10.11, 6.95, 21.36], [4.56, 1.87, 21.48], [6.03, 8.03, 21.87], [0.7, 2.76, 21.89], [3.46, 5.49, 21.93], [4.69, 9.38, 22.04], [1.95, 1.3, 22.05], [9.4, 4.21, 22.08], [7.32, 6.48, 22.1], [7.97, 0.35, 22.25], [2.06, 8.85, 22.61], [6.65, 3.77, 22.7], [9.32, 1.58, 22.85], [4.69, 6.62, 22.86], [0.7, 7.43, 23.24], [5.13, 2.59, 23.27], [8.09, 5.08, 23.33], [1.94, 5.97, 23.42], [3.79, 3.95, 23.42], [6.44, 1.03, 23.45], [9.4, 8.84, 23.47], [3.37, 10.04, 23.61], [1.04, 3.28, 23.94], [6.53, 8.31, 23.96], [3.84, 1.19, 24.22], [9.34, 6.22, 24.25], [7.88, 9.55, 24.58], [0.97, 0.66, 24.72], [3.93, 8.48, 24.73], [6.58, 5.55, 24.76], [8.43, 3.53, 24.77], [2.28, 4.42, 24.86], [5.24, 6.92, 24.92], [9.67, 2.07, 24.94], [5.68, 2.88, 25.32], [1.05, 7.92, 25.34], [3.72, 5.73, 25.49], [8.31, 0.66, 25.58], [2.4, 9.15, 25.93], [3.05, 3.02, 26.09], [0.97, 5.29, 26.1], [8.42, 8.2, 26.14], [5.69, 0.12, 26.14], [6.91, 4.01, 26.26], [9.67, 6.74, 26.29], [4.34, 1.48, 26.31], [5.81, 7.63, 26.71], [0.26, 2.55, 26.83], [8.34, 5.33, 26.84], [2.79, 0.25, 26.96], [4.26, 6.41, 27.36], [9.07, 1.14, 27.38], [1.69, 3.87, 27.41], [2.92, 7.76, 27.53], [1.07, 9.77, 27.53], [7.64, 2.59, 27.57], [5.56, 4.86, 27.58], [7.09, 8.82, 27.74], [10.42, 7.23, 28.09], [4.88, 2.15, 28.18], [8.43, 10.05, 28.33], [2.92, 5.0, 28.35], [9.07, 5.81, 28.73], [3.37, 0.96, 28.75], [6.32, 3.46, 28.81], [10.3, 4.35, 28.9], [2.02, 2.33, 28.91], [5.56, 9.5, 28.94], [7.63, 7.22, 28.95], [1.61, 8.42, 29.09], [9.41, 1.66, 29.43], [4.76, 6.69, 29.44], [2.97, 9.64, 29.84], [7.58, 4.62, 29.69], [6.1, 7.93, 30.05], [10.24, 9.13, 30.23], [2.17, 6.84, 30.19], [4.84, 3.95, 30.22], [6.62, 1.93, 30.29], [0.51, 2.83, 30.37], [3.49, 5.32, 30.44], [7.92, 0.47, 30.4], [3.87, 1.3, 30.75], [9.41, 6.35, 30.79], [1.98, 4.1, 30.97], [7.48, 9.09, 31.01], [0.69, 7.52, 31.43], [1.3, 1.45, 31.65], [9.31, 3.72, 31.61], [6.52, 6.59, 31.62], [4.86, 8.62, 31.72], [5.12, 2.45, 31.71], [7.82, 5.18, 31.65], [3.53, 10.09, 31.89], [3.99, 6.06, 32.29], [8.62, 1.0, 32.25], [6.5, 3.79, 32.35], [2.1, 8.71, 32.38], [2.58, 4.67, 32.83], [8.25, 9.57, 32.77], [10.03, 2.32, 32.9], [1.17, 6.05, 32.99], [9.6, 8.21, 33.06], [5.97, 0.96, 32.86], [3.84, 3.25, 33.28], [5.26, 7.36, 33.28], [8.56, 5.83, 33.32], [3.08, 0.49, 34.04], [6.78, 8.4, 33.61], [1.23, 3.36, 33.92], [7.32, 4.36, 34.13], [2.2, 9.54, 34.24], [4.69, 1.69, 34.17], [8.64, 2.94, 34.34], [10.17, 0.73, 34.23], [4.14, 8.01, 34.72], [5.93, 5.81, 34.42], [9.96, 6.61, 34.36], [1.24, 7.92, 35.01], [6.11, 2.84, 35.01], [5.25, 8.01, 48.44], [2.29, 9.02, 48.42], [4.4, 10.03, 45.92], [3.12, 7.01, 46.04], [5.24, 8.02, 43.63], [2.29, 9.03, 43.63], [4.42, 10.05, 41.36], [3.15, 7.0, 41.37], [5.33, 8.09, 39.0], [2.44, 8.89, 39.05], [4.44, 9.71, 36.4], [2.83, 6.41, 35.99], [6.92, 3.98, 48.44], [3.97, 4.98, 48.42], [6.08, 6.0, 45.92], [4.8, 2.97, 46.04], [6.91, 3.98, 43.63], [3.96, 4.99, 43.63], [6.08, 5.94, 41.27], [4.79, 2.95, 41.2], [6.83, 3.88, 38.82], [3.9, 5.03, 38.92], [5.98, 6.2, 36.6], [4.51, 2.88, 36.89], [1.02, 6.0, 48.44], [8.19, 7.0, 48.42], [10.3, 8.01, 45.92], [9.03, 4.99, 46.04], [1.01, 6.0, 43.63], [8.19, 7.01, 43.63], [10.32, 8.02, 41.26], [9.04, 5.02, 41.29], [1.07, 5.87, 38.93], [8.16, 7.0, 39.0], [10.37, 8.14, 36.98], [8.96, 5.19, 36.74], [2.69, 1.96, 48.44], [9.87, 2.96, 48.42], [1.85, 3.98, 45.92], [0.57, 0.95, 46.04], [2.69, 1.96, 43.63], [9.86, 2.97, 43.63], [1.84, 3.96, 41.34], [0.54, 0.94, 41.24], [2.6, 1.92, 39.02], [9.78, 3.04, 38.85], [1.55, 3.64, 36.04], [0.71, 0.82, 37.02], [9.47, 10.03, 48.44], [5.64, 0.95, 48.42], [7.75, 1.96, 45.92], [7.35, 9.02, 46.04], [9.47, 10.04, 43.63], [5.64, 0.95, 43.63], [7.74, 2.02, 41.33], [7.35, 9.03, 41.35], [8.45, 0.07, 38.99], [5.64, 0.89, 38.84], [7.81, 1.9, 36.11], [7.5, 9.02, 35.91]], "relaxed_positions_A": [[6.45, 8.14, 7.56], [0.94, 3.19, 7.57], [2.05, 4.2, 8.65], [6.2, 5.37, 8.27], [8.22, 3.2, 8.27], [0.71, 0.34, 8.25], [3.57, 8.2, 8.26], [7.59, 9.23, 8.54], [9.63, 1.87, 8.51], [5.02, 6.9, 8.52], [0.81, 7.72, 9.06], [5.43, 2.7, 9.05], [8.15, 0.49, 8.74], [3.5, 5.51, 8.8], [6.8, 3.91, 9.34], [8.26, 7.81, 9.65], [5.3, 0.01, 9.49], [2.73, 2.77, 9.69], [0.69, 5.03, 9.68], [2.17, 8.96, 9.3], [4.08, 1.42, 9.98], [9.59, 6.47, 10.04], [10.16, 2.32, 10.34], [5.5, 7.43, 10.35], [2.61, 0.04, 10.44], [8.08, 5.12, 10.47], [8.61, 1.06, 10.86], [4.17, 5.98, 10.89], [6.91, 8.74, 11.03], [7.34, 2.48, 11.0], [5.44, 4.58, 11.03], [2.69, 7.57, 11.06], [0.85, 9.59, 11.05], [1.38, 3.6, 11.24], [4.71, 1.99, 11.72], [10.17, 7.03, 11.82], [2.69, 4.85, 11.9], [8.25, 9.83, 11.93], [3.31, 0.56, 12.29], [8.63, 5.79, 12.32], [1.5, 8.33, 12.35], [5.5, 9.2, 12.47], [7.3, 7.23, 12.4], [9.99, 4.25, 12.49], [1.92, 2.04, 12.48], [6.03, 3.2, 12.65], [4.57, 6.53, 12.89], [9.2, 1.44, 12.89], [7.37, 4.43, 13.25], [2.74, 9.46, 13.28], [0.4, 2.7, 13.61], [4.51, 3.9, 13.75], [6.58, 1.63, 13.76], [10.12, 8.79, 13.79], [1.84, 6.77, 13.8], [5.82, 7.66, 13.89], [7.89, 0.07, 13.95], [3.07, 5.31, 13.97], [9.22, 6.12, 14.36], [3.71, 1.07, 14.37], [7.26, 8.97, 14.52], [1.72, 3.9, 14.61], [5.05, 2.31, 14.96], [6.58, 6.26, 15.12], [4.5, 8.53, 15.13], [0.94, 1.35, 15.17], [9.22, 3.36, 15.18], [10.45, 7.25, 15.29], [3.07, 9.98, 15.32], [7.87, 4.72, 15.35], [8.46, 0.78, 15.74], [3.8, 5.79, 15.86], [1.75, 8.57, 15.87], [6.33, 3.49, 15.99], [7.8, 9.65, 16.39], [2.47, 4.38, 16.41], [5.23, 7.11, 16.44], [5.57, 0.91, 16.56], [3.72, 2.92, 16.56], [1.04, 5.83, 16.6], [9.09, 8.1, 16.61], [9.74, 1.97, 16.77], [2.94, 0.38, 17.12], [8.42, 5.39, 17.21], [0.96, 3.2, 17.36], [6.46, 8.24, 17.38], [2.47, 9.05, 17.76], [6.9, 4.21, 17.78], [9.86, 6.7, 17.84], [3.71, 7.59, 17.93], [5.56, 5.58, 17.94], [8.21, 2.65, 17.97], [0.15, 0.37, 17.98], [4.26, 1.57, 18.12], [2.8, 4.9, 18.45], [8.3, 9.93, 18.48], [5.61, 2.81, 18.74], [0.97, 7.84, 18.77], [8.76, 1.08, 19.09], [2.74, 2.28, 19.24], [4.81, 0.01, 19.25], [8.35, 7.17, 19.28], [10.2, 5.15, 19.29], [4.05, 6.04, 19.38], [7.0, 8.54, 19.43], [1.3, 3.69, 19.46], [7.45, 4.5, 19.84], [2.82, 9.54, 19.85], [5.49, 7.35, 20.0], [10.08, 2.28, 20.1], [3.28, 0.68, 20.45], [4.82, 4.64, 20.6], [2.74, 6.91, 20.62], [10.19, 9.82, 20.65], [7.45, 1.74, 20.66], [8.68, 5.63, 20.78], [1.31, 8.36, 20.81], [6.11, 3.1, 20.83], [7.58, 9.25, 21.22], [2.03, 4.17, 21.34], [10.11, 6.95, 21.36], [4.56, 1.87, 21.48], [6.03, 8.03, 21.87], [0.7, 2.76, 21.89], [3.46, 5.49, 21.93], [4.69, 9.38, 22.04], [1.95, 1.3, 22.05], [9.4, 4.21, 22.08], [7.32, 6.48, 22.1], [7.97, 0.35, 22.25], [2.06, 8.85, 22.61], [6.65, 3.77, 22.7], [9.32, 1.58, 22.85], [4.69, 6.62, 22.86], [0.7, 7.43, 23.24], [5.13, 2.59, 23.27], [8.09, 5.08, 23.33], [1.94, 5.97, 23.42], [3.79, 3.95, 23.42], [6.44, 1.03, 23.45], [9.4, 8.84, 23.47], [3.37, 10.04, 23.61], [1.04, 3.28, 23.94], [6.53, 8.31, 23.96], [3.84, 1.19, 24.22], [9.34, 6.22, 24.25], [7.88, 9.55, 24.58], [0.97, 0.66, 24.72], [3.93, 8.48, 24.73], [6.58, 5.55, 24.76], [8.43, 3.53, 24.77], [2.28, 4.42, 24.86], [5.24, 6.92, 24.92], [9.67, 2.07, 24.94], [5.68, 2.88, 25.32], [1.05, 7.92, 25.34], [3.72, 5.73, 25.49], [8.31, 0.66, 25.58], [2.4, 9.15, 25.93], [3.05, 3.02, 26.09], [0.97, 5.29, 26.1], [8.42, 8.2, 26.14], [5.69, 0.12, 26.14], [6.91, 4.01, 26.26], [9.67, 6.74, 26.29], [4.34, 1.48, 26.31], [5.81, 7.63, 26.71], [0.26, 2.55, 26.83], [8.34, 5.33, 26.84], [2.79, 0.25, 26.96], [4.26, 6.41, 27.36], [9.07, 1.14, 27.38], [1.69, 3.87, 27.41], [2.92, 7.76, 27.53], [1.07, 9.77, 27.53], [7.64, 2.59, 27.57], [5.56, 4.86, 27.58], [7.09, 8.82, 27.74], [10.42, 7.23, 28.09], [4.88, 2.15, 28.18], [8.43, 10.05, 28.33], [2.92, 5.0, 28.35], [9.07, 5.81, 28.73], [3.37, 0.96, 28.75], [6.32, 3.46, 28.81], [10.3, 4.35, 28.9], [2.02, 2.33, 28.91], [5.56, 9.5, 28.94], [7.63, 7.22, 28.95], [1.61, 8.42, 29.09], [9.39, 1.63, 29.43], [4.79, 6.71, 29.45], [2.91, 9.69, 29.8], [7.59, 4.59, 29.74], [6.12, 7.95, 30.06], [10.19, 9.08, 30.21], [2.18, 6.85, 30.13], [4.84, 4.0, 30.23], [6.65, 1.91, 30.25], [0.49, 2.8, 30.32], [3.44, 5.35, 30.44], [7.83, 0.37, 30.42], [3.86, 1.34, 30.84], [9.44, 6.21, 30.79], [1.94, 4.11, 30.99], [7.43, 9.13, 31.15], [0.67, 7.51, 31.42], [1.13, 1.53, 31.63], [9.39, 3.45, 31.6], [6.57, 6.56, 31.64], [4.77, 8.63, 31.54], [5.16, 2.51, 31.68], [7.84, 5.2, 31.7], [3.48, 10.02, 31.88], [3.94, 6.09, 32.25], [8.58, 0.92, 32.15], [6.64, 3.73, 32.4], [1.98, 8.71, 32.33], [2.41, 4.79, 32.84], [8.05, 9.56, 33.08], [9.79, 2.04, 33.19], [1.13, 6.19, 33.06], [9.4, 8.21, 32.71], [5.96, 1.08, 32.85], [3.85, 3.37, 33.18], [4.98, 7.5, 33.24], [8.69, 5.65, 33.42], [3.3, 0.53, 33.99], [6.51, 8.46, 33.59], [1.04, 3.42, 33.67], [7.17, 4.59, 34.28], [2.65, 9.21, 34.25], [4.71, 1.86, 34.19], [8.72, 2.94, 34.64], [10.62, 0.67, 34.08], [4.24, 8.14, 35.13], [5.72, 5.88, 34.34], [9.58, 7.13, 34.41], [1.04, 8.11, 34.93], [6.12, 2.93, 35.1], [5.3, 8.05, 48.43], [2.35, 9.05, 48.41], [4.46, 10.06, 45.91], [3.18, 7.04, 46.03], [5.3, 8.05, 43.62], [2.35, 9.06, 43.62], [4.49, 10.06, 41.46], [3.21, 7.02, 41.31], [5.39, 8.13, 39.07], [2.51, 9.12, 39.15], [4.62, 9.94, 36.63], [2.56, 5.67, 36.56], [6.97, 4.01, 48.43], [4.02, 5.01, 48.41], [6.13, 6.03, 45.91], [4.85, 3.0, 46.03], [6.97, 4.01, 43.62], [4.02, 5.02, 43.62], [6.14, 6.03, 41.35], [4.85, 2.99, 41.29], [6.89, 4.06, 38.86], [4.08, 5.04, 39.02], [5.35, 6.63, 36.31], [3.32, 2.91, 36.62], [1.07, 6.03, 48.43], [8.25, 7.03, 48.41], [10.36, 8.05, 45.91], [9.08, 5.02, 46.03], [1.07, 6.03, 43.62], [8.25, 7.04, 43.62], [10.41, 8.06, 41.31], [9.05, 4.98, 41.3], [1.05, 5.8, 39.09], [8.34, 7.13, 39.19], [10.78, 8.06, 37.04], [8.36, 5.85, 36.72], [2.75, 1.99, 48.43], [9.92, 3.0, 48.41], [1.9, 4.01, 45.91], [0.62, 0.98, 46.03], [2.74, 1.99, 43.62], [9.92, 3.0, 43.62], [1.89, 4.0, 41.44], [0.58, 1.0, 41.33], [2.65, 1.93, 39.24], [9.83, 3.05, 38.85], [0.34, 3.94, 35.59], [0.8, 1.0, 36.77], [9.53, 10.06, 48.43], [5.7, 0.98, 48.41], [7.81, 1.99, 45.91], [7.41, 9.06, 46.03], [9.53, 10.07, 43.62], [5.69, 0.99, 43.62], [7.77, 2.0, 41.32], [7.43, 9.12, 41.31], [8.58, 0.07, 38.9], [5.65, 1.09, 38.89], [7.57, 2.11, 36.42], [7.74, 9.05, 36.14]], "largest_force_eV_per_A": 0.042}, "notes_on_the_results": {"warnings": ["Alone, the slab of NbO₂ has states deep in its gap, as a face that isn't fully reconstructed does. Its bare levels, the dipole and the work may therefore be far from a real surface's, and so may the line-up where the crystals hardly bond.", "The Fermi level has reached r²SCAN's own conduction band, whose carriers hold it back, so the barriers are less sure. The edges are read just behind the relaxed atoms.", "The joined cell has rearranged, moving an atom of Tm in TmIn₃ by 1.9 Å, and another search could end elsewhere."]}, "run_times": ["structure search with the learned potential PET-MAD and D3 (300 atoms): 766 s on 16 vCPUs (AMD EPYC).", "r²SCAN+rVV10 potentials and edges of a bulk crystal in our DFT code (48 atoms): 22 s on 16 vCPUs (AMD EPYC).", "HSE06 band edges of a bulk crystal in our DFT code (48 atoms): 22 s on 60 vCPUs (AMD EPYC).", "r²SCAN+rVV10 relaxation of a slab in our DFT code, 8 runs (60 to 300 atoms): 45 to 4,046 s each on 16 vCPUs (AMD EPYC, Intel Xeon).", "r²SCAN+rVV10 single point of a slab in our DFT code, 5 runs (60 to 300 atoms): 13 to 458 s each on 16 vCPUs (AMD EPYC, Intel Xeon)."]}